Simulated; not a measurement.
{"formula": "Sr3AtO7", "space_group": "Cm", "property": "band gap", "method": {"name": "HSE06, without phonons or spin–orbit coupling, but for the values that name the coupling", "program": "dft", "known_error": "We have no test on such magnets, and in our tests on 44 magnetic insulators of 3d metals HSE06 missed the measured gap by 0.7 eV on average."}, "notes": ["The least direct gap is taken within one spin.", "That is with the moments along c, and is only an estimate, since a magnet's band edges may be other states in the two methods.", "Coordinates of k are in the reciprocal axes of the conventional cell.", "The remaining notes are on the crystal's structure and ground state.", "Nearly all the compounds of At from which the hull is built are copies of like elements' compounds, so a missing competing phase is likelier than usual.", "Spin–orbit coupling, left out unless a result names it, is strong in At. In our r²SCAN tests it raised four astatides' formation energies by 0.2 eV per At atom, lowered KAtF₄'s by as much, and narrowed the astatides' gaps by up to 0.9 eV.", "r²SCAN can choose the wrong magnetic order, or give one to a crystal that really has none."], "caution": "The crystal's structure or ground state is in some doubt; see the notes after the results.", "values": {"band_gap_eV": 2.12, "gap_type": "indirect", "valence_top_at": "zone-boundary point k = (0, 0, 0.5)", "conduction_bottom_at": "Γ", "least_direct_gap_eV": 2.24, "least_direct_gap_at": "Γ", "band_gap_with_spin_orbit_eV": 2.16, "sizes_of_the_largest_moments_within_atomic_spheres_μB": {"O": 0.85}}, "structure": {"cell": {"a": 8.293, "b": 8.046, "c": 6.388, "beta": 122.75}, "sites": [["Sr", "2a", 0, 0, 0], ["Sr", "4b", 0.0015, 0.2796, 0.5124], ["At", "2a", 0.4974, 0, 0.0088], ["O", "2a", 0.3427, 0, 0.1664], ["O", "2a", 0.6607, 0, 0.8622], ["O", "2a", 0.9847, 0, 0.6112], ["O", "4b", 0.149, 0.3143, 0.2453], ["O", "4b", 0.3435, 0.179, 0.7646]], "relaxed_in": "r²SCAN", "starting_structure": "a guess, made by putting other elements into another crystal's structure, with its cell estimated from like compounds, by learned potentials and a fit to DFT's volumes"}, "ground_state": {"method": "r²SCAN", "program": "dft", "energy_above_hull_meV_per_atom": 110, "band_gap_eV": 1.03, "band_gap_with_spin_orbit_eV": 1.07, "magnetic_order": "ferromagnetic", "kind_of_order_is_decided_in_this_method": false}, "notes_on_the_results": {"notes": ["Both edges belong to the minority spin.", "The gap with spin–orbit coupling is HSE06's, plus the 0.04 eV that the coupling adds to the gap in r²SCAN on this structure.", "The remaining notes are on the crystal's structure and ground state.", "The magnetic order is undecided, since the lowest states are too close to rank with confidence.", "The gap depends on the order: in r²SCAN and on the same k-points, another state, with opposed spins and no net moment, has a gap that is 0.08 eV wider."]}, "run_times": {"this_property": ["HSE06 single point with band energies (11 atoms, 36 k-points, bands at 4 k-points, spin-polarised): 78 s on 16 vCPUs (Intel Xeon)."]}}